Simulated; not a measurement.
{"series": "The wires of RuAl (CsCl type) along [110]", "what_changes": "the diameter, and with it the cross-section's shape and any surplus element", "about": "These values are gathered from the members' own records, and the series may have further members that aren't given here. A pair of members is compared in the methods that have both. The methods disagree on it if two put it in opposite orders, each by more than any stated margin, and it's otherwise too close to tell if one is within that margin. Signs are counted likewise. A percentage is null where the mean size is within the margin. Agreement between methods doesn't show that they're right.", "quantities": [{"quantity": "the ballistic conductance per area along [110], in 1/(fΩ m²)", "methods_and_checks": [{"for": ["0.49 nm, of Al3Ru3", "0.80 nm, of Al8Ru8", "0.98 nm, of Al12Ru12", "1.20 nm, of Al18Ru18", "1.52 nm, of Al29Ru29", "1.83 nm, of Al42Ru42"], "about": "Plane-wave DFT in VASP, for perfect, free-standing cuts through the crystal, relaxed in r²SCAN in their shortest repeat, and scaled to each other method's lattice. Sizes are nominal. The ballistic conductance counts the open channels at 300 K, and isn't a resistivity. It hasn't been checked against measurements."}, {"for": ["0.57 nm, of Al4Ru4"], "about": "Plane-wave DFT in VASP, for perfect, free-standing cuts through the crystal, relaxed in r²SCAN in their shortest repeat, and scaled to each other method's lattice. PBEsol+SOC has spin–orbit coupling. Sizes are nominal. The ballistic conductance counts the open channels at 300 K, and isn't a resistivity. It hasn't been checked against measurements."}], "members": [{"member": "0.49 nm, of Al3Ru3", "note": "An atom moved by 0.9 Å from the ideal cut, so this has partly rebuilt itself, and may no longer have the named faces or the crystal's packing. It has moments in r²SCAN, unlike the bulk in these runs. r²SCAN tends to overestimate a metal's moments, so they may be too large or spurious. The methods differ by over half on the largest moment, which is part of their spread. Its moments gain only 20 meV, on few k-points, and weren't checked on denser ones, which removed some such gains in other wires. In RPBE two starts ended in different states of the spins. ", "r²SCAN": 0.492, "PBEsol": 0.491, "RPBE": 0.461}, {"member": "0.57 nm, of Al4Ru4", "note": "It has moments in r²SCAN, unlike the bulk in these runs. r²SCAN tends to overestimate a metal's moments, so they may be too large or spurious. The methods differ by over half on the largest moment, which is part of their spread. Its moments gain only 27 meV, on few k-points, and weren't checked on denser ones, which removed some such gains in other wires. PBEsol's state has some spin, which PBEsol+SOC leaves out, so their difference needn't have the size, or even the sign, of spin–orbit coupling's own effect. In PBEsol and PBEsol+SOC the conductance changes by over half within 0.1 eV of the chemical potential, so a small error in the levels would move it much. In PBEsol two starts ended in different states of the spins. ", "r²SCAN": 0.865, "PBEsol": 0.654, "RPBE": 0.858, "PBEsol+SOC": 0.63}, {"member": "0.80 nm, of Al8Ru8", "note": "It has moments in r²SCAN, unlike the bulk in these runs. r²SCAN tends to overestimate a metal's moments, so they may be too large or spurious.", "r²SCAN": 0.833, "PBEsol": 1.09, "RPBE": 0.842}, {"member": "0.98 nm, of Al12Ru12", "note": "It has moments in r²SCAN, unlike the bulk in these runs. r²SCAN tends to overestimate a metal's moments, so they may be too large or spurious.", "r²SCAN": 0.763, "PBEsol": 0.76, "RPBE": 0.729}, {"member": "1.20 nm, of Al18Ru18", "note": "It has moments in r²SCAN, unlike the bulk in these runs. r²SCAN tends to overestimate a metal's moments, so they may be too large or spurious. The methods differ by over half on the largest moment, which is part of their spread.", "r²SCAN": 0.36, "PBEsol": 0.424, "RPBE": 0.393}, {"member": "1.52 nm, of Al29Ru29", "note": "It has moments in r²SCAN, unlike the bulk in these runs. r²SCAN tends to overestimate a metal's moments, so they may be too large or spurious. The methods differ by over half on the largest moment, which is part of their spread.", "r²SCAN": 0.572, "PBEsol": 0.492, "RPBE": 0.488}, {"member": "1.83 nm, of Al42Ru42", "note": "It has moments in r²SCAN, unlike the bulk in these runs. r²SCAN tends to overestimate a metal's moments, so they may be too large or spurious. The methods differ by over half on the largest moment, which is part of their spread. ", "r²SCAN": 0.486, "PBEsol": 0.476, "RPBE": 0.458}], "agreement": {"margin": 0.04, "all methods": {"on_each_member's_sign": {"agree": 7, "disagree": 0}, "on_each_pair's_order": {"agree": 16, "disagree": 1, "too_close_to_tell": 4}}, "PBEsol against r²SCAN": {"on_each_member's_sign": {"agree": 7, "disagree": 0}, "on_each_pair's_order": {"agree": 16, "disagree": 1, "too_close_to_tell": 4}, "mean_difference": 0.00229, "mean_absolute_difference_as_percent_of_the_mean_size": 14.3, "mean_absolute_difference_in_changes_between_members_as_percent_of_their_mean_size": 68.6}, "RPBE against r²SCAN": {"on_each_member's_sign": {"agree": 7, "disagree": 0}, "on_each_pair's_order": {"agree": 17, "disagree": 0, "too_close_to_tell": 4}, "mean_difference": -0.0203, "mean_absolute_difference_as_percent_of_the_mean_size": 5.2, "mean_absolute_difference_in_changes_between_members_as_percent_of_their_mean_size": 18.6}}}, {"quantity": "the excess energy over the bulk and any surplus element, for the nominal surface, in J/m²", "methods_and_checks": [{"for": ["0.49 nm, of Al3Ru3", "0.80 nm, of Al8Ru8", "0.98 nm, of Al12Ru12", "1.20 nm, of Al18Ru18", "1.52 nm, of Al29Ru29", "1.83 nm, of Al42Ru42"], "about": "Plane-wave DFT in VASP, for perfect, free-standing cuts through the crystal, relaxed in r²SCAN in their shortest repeat, and scaled to each other method's lattice. Sizes are nominal. The ballistic conductance counts the open channels at 300 K, and isn't a resistivity. It hasn't been checked against measurements."}, {"for": ["0.57 nm, of Al4Ru4"], "about": "Plane-wave DFT in VASP, for perfect, free-standing cuts through the crystal, relaxed in r²SCAN in their shortest repeat, and scaled to each other method's lattice. PBEsol+SOC has spin–orbit coupling. Sizes are nominal. The ballistic conductance counts the open channels at 300 K, and isn't a resistivity. It hasn't been checked against measurements."}], "members": [{"member": "0.49 nm, of Al3Ru3", "note": "An atom moved by 0.9 Å from the ideal cut, so this has partly rebuilt itself, and may no longer have the named faces or the crystal's packing. It has moments in r²SCAN, unlike the bulk in these runs. r²SCAN tends to overestimate a metal's moments, so they may be too large or spurious. The methods differ by over half on the largest moment, which is part of their spread. Its moments gain only 20 meV, on few k-points, and weren't checked on denser ones, which removed some such gains in other wires. In RPBE two starts ended in different states of the spins. ", "r²SCAN": 2.93, "PBEsol": 3.06, "RPBE": 2.47}, {"member": "0.57 nm, of Al4Ru4", "note": "It has moments in r²SCAN, unlike the bulk in these runs. r²SCAN tends to overestimate a metal's moments, so they may be too large or spurious. The methods differ by over half on the largest moment, which is part of their spread. Its moments gain only 27 meV, on few k-points, and weren't checked on denser ones, which removed some such gains in other wires. PBEsol's state has some spin, which PBEsol+SOC leaves out, so their difference needn't have the size, or even the sign, of spin–orbit coupling's own effect. In PBEsol and PBEsol+SOC the conductance changes by over half within 0.1 eV of the chemical potential, so a small error in the levels would move it much. In PBEsol two starts ended in different states of the spins. ", "r²SCAN": 2.81, "PBEsol": 2.91, "RPBE": 2.38}, {"member": "0.80 nm, of Al8Ru8", "note": "It has moments in r²SCAN, unlike the bulk in these runs. r²SCAN tends to overestimate a metal's moments, so they may be too large or spurious.", "r²SCAN": 2.79, "PBEsol": 3.0, "RPBE": 2.43}, {"member": "0.98 nm, of Al12Ru12", "note": "It has moments in r²SCAN, unlike the bulk in these runs. r²SCAN tends to overestimate a metal's moments, so they may be too large or spurious.", "r²SCAN": 2.73, "PBEsol": 2.87, "RPBE": 2.35}, {"member": "1.20 nm, of Al18Ru18", "note": "It has moments in r²SCAN, unlike the bulk in these runs. r²SCAN tends to overestimate a metal's moments, so they may be too large or spurious. The methods differ by over half on the largest moment, which is part of their spread.", "r²SCAN": 2.78, "PBEsol": 2.93, "RPBE": 2.39}, {"member": "1.52 nm, of Al29Ru29", "note": "It has moments in r²SCAN, unlike the bulk in these runs. r²SCAN tends to overestimate a metal's moments, so they may be too large or spurious. The methods differ by over half on the largest moment, which is part of their spread.", "r²SCAN": 2.75, "PBEsol": 2.9, "RPBE": 2.37}, {"member": "1.83 nm, of Al42Ru42", "note": "It has moments in r²SCAN, unlike the bulk in these runs. r²SCAN tends to overestimate a metal's moments, so they may be too large or spurious. The methods differ by over half on the largest moment, which is part of their spread. ", "r²SCAN": 2.73, "PBEsol": 2.87, "RPBE": 2.35}], "agreement": {"margin": 0.03, "all methods": {"on_each_member's_sign": {"agree": 7, "disagree": 0}, "on_each_pair's_order": {"agree": 11, "disagree": 0, "too_close_to_tell": 10}}, "PBEsol against r²SCAN": {"on_each_member's_sign": {"agree": 7, "disagree": 0}, "on_each_pair's_order": {"agree": 13, "disagree": 0, "too_close_to_tell": 8}, "mean_difference": 0.146, "mean_absolute_difference_as_percent_of_the_mean_size": 5.2, "mean_absolute_difference_in_changes_between_members_as_percent_of_their_mean_size": 47.5}, "RPBE against r²SCAN": {"on_each_member's_sign": {"agree": 7, "disagree": 0}, "on_each_pair's_order": {"agree": 11, "disagree": 0, "too_close_to_tell": 10}, "mean_difference": -0.397, "mean_absolute_difference_as_percent_of_the_mean_size": 14.2, "mean_absolute_difference_in_changes_between_members_as_percent_of_their_mean_size": 51.3}}}]}